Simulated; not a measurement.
{"material": "amorphous La₄₈Si₄₀Y₁₂ oxynitride with 28% N", "family": "silicate, aluminate and oxynitride glasses", "design": {"Al": 0, "Mg": 0, "Sr": 0, "La": 48, "Y": 12, "Sc": 0, "Ta": 0, "Ti": 0, "nitrogen": 28}, "nominal_atomic_percent": {"La": 19.27, "Si": 16.06, "Y": 4.82, "O": 43.1, "N": 16.76}, "method": "One small cell of this glass, which a learned potential quenched from the melt. r²SCAN in the DFT code relaxed the atoms without spin, in a cell whose volume the potential had set, and HSE06 was run on the result. A gap lies between a cell's highest filled and lowest empty levels at Γ, so tail and defect states count. The formation energy is from the elements' crystals and O₂ and N₂ molecules, with no correction. The quench is many orders of magnitude faster than any real melt's, and the glass has no hydrogen or pores, so a deposited film may be denser or lighter. This composition may crystallise, unmix or lose nitrogen when it is really melted.", "check_against_measurements": "None of these values has been checked against measurements.", "atoms_in_the_cell": {"La": 16, "N": 14, "O": 35, "Si": 13, "Y": 4}, "shows_crystalline_order": false, "formation_energy_ev_per_atom": -2.867, "r2scan_gap_ev": 3.285, "hse06_gap_ev": 4.178, "relaxation": {"converged": true, "steps": 7, "energy_change_ev": -0.134, "largest_force_left_ev_per_angstrom": 0.05}, "structure_from_the_learned_potential": {"cubic_cell_side_angstrom": 10.672, "positions_angstrom": {"La": [[4.015, 6.421, 4.792], [0.17, 0.355, 1.386], [7.218, 6.712, 7.992], [3.926, 8.724, 7.948], [2.63, 0.263, 4.877], [4.092, 6.581, 0.571], [9.927, 3.075, 8.074], [6.059, 3.095, 10.665], [7.869, 7.593, 2.894], [10.229, 9.802, 7.97], [10.183, 6.472, 10.155], [9.023, 0.942, 4.761], [5.955, 0.399, 2.674], [10.658, 6.245, 6.183], [6.359, 0.855, 7.394], [9.49, 3.788, 2.087]], "N": [[10.652, 7.232, 3.909], [5.102, 4.321, 4.021], [7.107, 2.771, 5.383], [2.086, 7.228, 9.64], [4.593, 3.281, 6.789], [1.675, 4.956, 4.233], [1.287, 9.676, 3.137], [2.72, 9.288, 0.752], [3.436, 5.08, 8.791], [1.697, 2.668, 6.317], [9.94, 3.495, 5.002], [2.672, 7.228, 2.794], [0.694, 5.173, 8.332], [7.086, 3.709, 1.861]], "O": [[0.085, 8.905, 10.501], [4.559, 1.823, 4.371], [8.493, 4.91, 6.7], [3.516, 4.388, 0.96], [0.53, 5.691, 1.729], [1.502, 2.266, 3.715], [2.847, 2.308, 8.841], [7.478, 0.731, 0.535], [8.014, 10.262, 8.938], [5.151, 6.019, 6.852], [4.35, 8.864, 5.575], [3.882, 9.87, 3.074], [5.149, 10.622, 9.306], [9.949, 1.066, 9.842], [7.829, 5.067, 4.027], [6.641, 10.405, 5.039], [6.573, 7.688, 4.796], [1.971, 9.884, 8.97], [9.292, 9.523, 3.444], [9.531, 7.57, 7.726], [5.262, 7.695, 9.551], [4.595, 1.684, 1.261], [1.862, 1.956, 0.837], [3.695, 0.761, 6.923], [9.433, 1.632, 2.576], [8.025, 7.28, 10.273], [7.677, 2.207, 9.042], [5.968, 6.178, 2.371], [0.228, 9.574, 5.558], [6.08, 4.63, 8.817], [10.168, 3.951, 10.482], [6.525, 9.032, 1.816], [6.343, 8.968, 7.166], [9.28, 1.036, 6.996], [2.33, 6.93, 6.918]], "Si": [[6.002, 8.977, 5.556], [5.388, 3.066, 5.156], [8.331, 0.929, 9.85], [2.151, 6.079, 8.343], [0.063, 8.928, 4.029], [2.667, 8.945, 2.438], [4.77, 4.733, 7.824], [6.426, 4.734, 3.015], [3.119, 2.317, 7.199], [1.048, 3.401, 4.875], [1.214, 6.269, 3.121], [8.305, 4.033, 5.309], [1.692, 8.765, 10.189]], "Y": [[3.342, 0.654, 10.351], [1.893, 3.795, 10.211], [6.684, 9.156, 10.347], [3.315, 3.003, 2.597]]}}, "structure_relaxed_by_dft": {"cubic_cell_side_angstrom": 10.672, "positions_angstrom": {"La": [[3.984, 6.384, 4.762], [0.164, 0.343, 1.419], [7.201, 6.714, 8.003], [3.929, 8.71, 7.941], [2.659, 0.269, 4.871], [4.086, 6.568, 0.543], [9.942, 3.094, 8.027], [5.989, 3.08, 10.626], [7.898, 7.583, 2.912], [10.244, 9.796, 7.988], [10.178, 6.472, 10.113], [9.056, 0.93, 4.782], [5.988, 0.422, 2.689], [10.637, 6.249, 6.175], [6.373, 0.866, 7.404], [9.458, 3.771, 2.014]], "N": [[10.671, 7.234, 3.922], [5.093, 4.306, 4.015], [7.098, 2.774, 5.385], [2.047, 7.198, 9.653], [4.576, 3.289, 6.786], [1.688, 4.932, 4.228], [1.318, 9.678, 3.158], [2.73, 9.287, 0.752], [3.423, 5.082, 8.783], [1.702, 2.651, 6.309], [9.943, 3.514, 5.045], [2.66, 7.21, 2.754], [0.691, 5.149, 8.303], [7.035, 3.778, 1.783]], "O": [[0.093, 8.899, 10.55], [4.563, 1.813, 4.387], [8.451, 4.948, 6.672], [3.562, 4.349, 0.922], [0.486, 5.654, 1.746], [1.47, 2.233, 3.722], [2.83, 2.307, 8.842], [7.5, 0.757, 0.54], [8.033, 10.271, 8.959], [5.132, 6.038, 6.849], [4.408, 8.819, 5.557], [3.919, 9.845, 3.068], [5.169, 0.003, 9.322], [9.952, 1.089, 9.857], [7.827, 5.036, 3.981], [6.656, 10.401, 5.06], [6.735, 7.69, 4.898], [1.969, 9.86, 8.984], [9.321, 9.526, 3.416], [9.541, 7.574, 7.772], [5.256, 7.721, 9.532], [4.59, 1.64, 1.291], [1.851, 1.987, 0.857], [3.69, 0.759, 6.944], [9.424, 1.625, 2.598], [8.002, 7.294, 10.25], [7.677, 2.212, 9.029], [5.929, 6.224, 2.423], [0.19, 9.591, 5.561], [6.065, 4.657, 8.817], [10.154, 3.964, 10.435], [6.577, 9.06, 1.832], [6.343, 8.991, 7.207], [9.289, 1.025, 7.005], [2.32, 6.943, 6.91]], "Si": [[6.053, 8.965, 5.589], [5.38, 3.069, 5.159], [8.34, 0.951, 9.848], [2.132, 6.072, 8.323], [0.073, 8.927, 4.031], [2.681, 8.933, 2.438], [4.761, 4.753, 7.814], [6.391, 4.753, 2.994], [3.112, 2.315, 7.201], [1.047, 3.388, 4.87], [1.205, 6.247, 3.114], [8.294, 4.04, 5.295], [1.689, 8.747, 10.206]], "Y": [[3.326, 0.653, 10.362], [1.875, 3.816, 10.202], [6.696, 9.16, 10.358], [3.281, 2.99, 2.579]]}}, "run_times": ["a learned potential's quench at 7 K/ps in LAMMPS, 4 melts to a run, 4 runs (399 to 401 atoms): 3,695 to 4,232 s each on 4 vCPUs (AMD EPYC).", "a learned potential's quench of 6 small cells in LAMMPS (82 atoms): 268 s on 4 vCPUs (AMD EPYC).", "r²SCAN relaxation, 6 runs (80 to 82 atoms): 34 to 57 s each on 16 vCPUs (AMD EPYC).", "r²SCAN single point, 6 runs (80 to 82 atoms): 9 to 11 s each on 16 vCPUs (AMD EPYC, Intel Xeon).", "HSE06 single point, 6 runs (80 to 82 atoms): 17 to 28 s each on 16 vCPUs (AMD EPYC, Intel Xeon)."]}